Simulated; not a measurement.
{"series": "Adsorption of the compounds MCl5 on aminated monoclinic HfO₂(001), with 3.8 bridging NH₂ and 3.8 bridging OH per nm²", "what_changes": "the central atom M", "about": "These values are gathered from the members' own records, and the series may have further members that aren't given here. A pair of members is compared in the methods that have both. The methods disagree on it if two put it in opposite orders, each by more than any stated margin, and it's otherwise too close to tell if one is within that margin. Signs are counted likewise. A percentage is null where the mean size is within the margin. Agreement between methods doesn't show that they're right.", "quantities": [{"quantity": "adsorption energy, in eV", "methods_and_checks": ["Plane-wave PAW DFT, with one adsorbate in a periodic slab's cell. A learned potential proposed the poses, r²SCAN+rVV10 relaxed the best, and the other functionals took its lowest structure, which they relaxed again on metals and left as it was elsewhere, so another form may be lower in them. Each value is for the lowest structure found in which the adsorbate stays whole, counted from the clean slab and the free adsorbate, and is negative for binding. A member that reacted in every start, or in effect in its lowest structure, is missing. Reactions weren't searched for and no barrier was calculated, so a member with no remark on a lower product may be only metastable too. Members can also differ in their cell, as each one's coverage shows, and unlike surfaces in their slab's thickness and in how fully they're ended."], "members": [{"member": "MoCl5", "note": "0.9 per nm²; Mo bonded to the surface's O at 1.94 Å, hydrogen-bonded, with 1 Mo–Cl bond much stretched; counted from a metastable form of the clean slab; its class is unchecked against measurements; its own record has a doubt", "r²SCAN+rVV10": -1.97, "rev-vdW-DF2": -1.55, "RPBE-D3": -1.37, "HSE06-D3": -2.19, "ωB97M-V": -2.19}, {"member": "TaCl5", "note": "0.9 per nm²; Ta bonded to the surface's O at 1.96 Å, hydrogen-bonded, with 1 Ta–Cl bond much stretched; counted from a metastable form of the clean slab; its class is unchecked against measurements; its own record has a doubt", "r²SCAN+rVV10": -1.97, "rev-vdW-DF2": -1.52, "RPBE-D3": -1.39, "HSE06-D3": -2.3, "ωB97M-V": -2.25}, {"member": "WCl5", "note": "0.9 per nm²; W bonded to the surface's O at 1.95 Å, hydrogen-bonded, with 1 W–Cl bond much stretched; counted from a metastable form of the clean slab; its class is unchecked against measurements; its own record has a doubt", "r²SCAN+rVV10": -2.06, "rev-vdW-DF2": -1.64, "RPBE-D3": -1.45, "HSE06-D3": -2.34, "ωB97M-V": -2.31}], "agreement": {"margin": 0.05, "all methods": {"on_each_member's_sign": {"agree": 3, "disagree": 0}, "on_each_pair's_order": {"agree": 1, "disagree": 0, "too_close_to_tell": 2}}, "rev-vdW-DF2 against r²SCAN+rVV10": {"on_each_member's_sign": {"agree": 3, "disagree": 0}, "on_each_pair's_order": {"agree": 2, "disagree": 0, "too_close_to_tell": 1}, "mean_difference": 0.43, "mean_absolute_difference_as_percent_of_the_mean_size": 21.5, "mean_absolute_difference_in_changes_between_members_as_percent_of_their_mean_size": 33.3}, "RPBE-D3 against r²SCAN+rVV10": {"on_each_member's_sign": {"agree": 3, "disagree": 0}, "on_each_pair's_order": {"agree": 2, "disagree": 0, "too_close_to_tell": 1}, "mean_difference": 0.597, "mean_absolute_difference_as_percent_of_the_mean_size": 29.8, "mean_absolute_difference_in_changes_between_members_as_percent_of_their_mean_size": 33.3}, "HSE06-D3 against r²SCAN+rVV10": {"on_each_member's_sign": {"agree": 3, "disagree": 0}, "on_each_pair's_order": {"agree": 1, "disagree": 0, "too_close_to_tell": 2}, "mean_difference": -0.277, "mean_absolute_difference_as_percent_of_the_mean_size": 13.8, "mean_absolute_difference_in_changes_between_members_as_percent_of_their_mean_size": 122.2}, "ωB97M-V against r²SCAN+rVV10": {"on_each_member's_sign": {"agree": 3, "disagree": 0}, "on_each_pair's_order": {"agree": 2, "disagree": 0, "too_close_to_tell": 1}, "mean_difference": -0.25, "mean_absolute_difference_as_percent_of_the_mean_size": 12.5, "mean_absolute_difference_in_changes_between_members_as_percent_of_their_mean_size": 66.7}}}]}